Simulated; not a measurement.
{"formula": "BaNiZn", "space_group": "Pnma", "property": "Bader charges", "method": {"name": "r²SCAN, with Bader's analysis of the density", "program": "our DFT code", "known_error": "In our tests on over 100 crystals, our DFT code's and VASP's mean charges of an element differed by 0.01 e in the median, and by about 0.3 e at most, in perchlorates, where our DFT code's match a calculation with all the electrons."}, "notes": ["A Bader charge is not an oxidation state: in a salt it's usually smaller, and in an alloy it also counts how the atoms share the space.", "Our own script averages the atoms' charges, and gives any maximum of the density on a bond between two like atoms of a non-metal or metalloid to those atoms.", "Electrons between the atoms, as in an electride, count as an atom's unless the density has a maximum there."], "caution": "The crystal's structure or ground state is in some doubt; see the notes after the results.", "structure": {"cell": {"a": 8.251, "b": 4.193, "c": 9.249}, "sites": [["Ba", "4c", 0.0069, 0.25, 0.2092], ["Ni", "4c", 0.4143, 0.25, 0.9868], ["Zn", "4c", 0.2035, 0.25, 0.5439]], "relaxed_in": "r²SCAN", "starting_structure": "a guess, made by putting other elements into a known structure and scaling its cell"}, "values": {"mean_charges_e": {"Ba": 1.14, "Ni": -0.6, "Zn": -0.54}, "mean_basin_volumes_Å3": {"Ba": 31.5, "Ni": 21.0, "Zn": 27.5}}, "ground_state": {"method": "r²SCAN", "program": "our DFT code", "energy_above_hull_meV_per_atom": 102, "magnetic_order": "none"}, "notes_on_the_results": {"notes": ["The remaining notes are on the crystal's structure and ground state.", "The crystal's relaxation moved far from the starting structure."]}, "run_times": {"this_property": ["Our DFT code, r²SCAN single point with Bader charges (12 atoms, 300 k-points): 15 s on 16 vCPUs (Intel Xeon)."]}}